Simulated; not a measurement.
{"formula": "Zr6MnAg", "space_group": "I4/mmm", "property": "magnetic ground state among collinear orders", "method": {"name": "r²SCAN", "program": "dft", "known_error": "On metals of V to Ni other than oxides and halides in our tests, it told rightly whether a magnet has a net moment or is an antiferromagnet in 82 of 96, made strong magnets' net moments 14% too large on average, and gave moments to 13 of 22 that have no magnetic order. Its competing phases and elements may have used any of our builds. Put on one zero, their energies agreed within 0.13 meV per atom in nine of ten, but about one magnetic run in fifty ended in another state."}, "notes": ["The moments are spins alone, and a site's is that within a sphere whose radius is about 0.4 of its atom's shortest bond.", "A label such as Zr1 counts that element's sites, in the structure's order.", "Plain r²SCAN's moments in the antiferromagnetic metals that we tested were about right where the measured ones are large, but 1 to 2 μB too high where those are about 2 μB or less. Plain r²SCAN also gives moments, small or large, to many metals that have no magnetic order."], "caution": "Some of these results are doubtful; see the notes after them.", "structure": {"cell": {"a": 4.756, "c": 15.013}, "sites": [["Zr", "4e", 0, 0, 0.2468], ["Zr", "8g", 0, 0.5, 0.1147], ["Mn", "2a", 0, 0, 0], ["Ag", "2b", 0, 0, 0.5]], "relaxed_in": "r²SCAN", "starting_structure": "a guess, made by putting other elements into a known structure and scaling its cell"}, "values": {"magnetic_order": "antiferromagnetic", "kind_of_order_is_decided_in_this_method": true, "net_moment_μB_per_formula_unit": 0.0, "site_moments_μB": {"Zr1": [0.07, -0.07], "Mn": [3.5, -3.5]}, "list_of_orders": [{"order": "parallel spins", "energy_meV_per_magnetic_atom": 0}, {"order": "the ground state's order (spins opposed in all of the Mn–Mn pairs at 4.74 Å and half at 8.31 Å)", "energy_meV_per_magnetic_atom": 7.9}, {"order": "spins opposed in none of the Mn–Mn pairs at 4.74 Å and half at 8.31 Å", "energy_meV_per_magnetic_atom": 8.9}, {"order": "spins opposed in none of the Mn–Mn pairs at 4.74 Å and all at 8.31 Å", "energy_meV_per_magnetic_atom": 25}]}, "ground_state": {"method": "r²SCAN", "program": "dft", "energy_above_hull_meV_per_atom": 106}, "notes_on_the_results": {"notes": ["By their coarse meshes of k-points, the list's energies can be several meV off.", "Spins are opposed in all of the Mn–Mn pairs at 4.76 Å and in none at 6.73 Å. The spins form alternating (110) layers, 3.4 Å apart.", "This is the lowest state found from five collinear starts. The list's distances and energies, per Mn, are from rougher runs with fewer k-points, on the structure relaxed from parallel spins. With the two compared states relaxed and with the full k-points, this state lies 5.9 meV per Mn below parallel spins. The list leaves out further states, from +70 up.", "This order ends lower than in the list, after a relaxation that strains the crystal by up to 1.3%."]}}